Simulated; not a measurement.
{"series": "Light impurities in Al₃Sc, at Sc vacancies", "what_changes": "the guest", "about": "These values are gathered from the members' own records, and the series may have further members that aren't given here. A pair of members is compared in the methods that have both. The methods disagree on it if two put it in opposite orders, each by more than any stated margin, and it's otherwise too close to tell if one is within that margin. Signs are counted likewise. A percentage is null where the mean size is within the margin. Agreement between methods doesn't show that they're right.", "quantities": [{"quantity": "the static solution energy from the guest's element, with the removed atom going to its own pure element, in eV", "methods_and_checks": ["Calculated in VASP, in an ideal crystal, at r²SCAN's structures, which began from learned potentials' searches. The other methods are single points. We found no sound measurement for this sort of guest and host, so these values are unchecked."], "members": [{"member": "H", "note": "The guest's element is taken as H₂ gas.", "r²SCAN": 3.05, "r²SCAN+rVV10": 3.08, "PBEsol": 2.85, "RPBE": 2.84}, {"member": "He", "note": "The guest's element is taken as He gas.", "r²SCAN": 3.26, "r²SCAN+rVV10": 3.29, "PBEsol": 3.15, "RPBE": 3.02}, {"member": "B", "note": "The guest's element is taken as α-rhombohedral B. The guest is hardly bound, or repelled, at the places tried near that vacancy, and one further off may bind it more.", "r²SCAN": 4.03, "r²SCAN+rVV10": 4.09, "PBEsol": 4.03, "RPBE": 3.65}, {"member": "C", "note": "The guest's element is taken as diamond, which is not its standard state. The guest is hardly bound, or repelled, at the places tried near that vacancy, and one further off may bind it more.", "r²SCAN": 3.57, "r²SCAN+rVV10": 3.66, "PBEsol": 3.75, "RPBE": 3.3}, {"member": "N", "note": "The guest's element is taken as N₂ gas.", "r²SCAN": 1.56, "r²SCAN+rVV10": 1.51, "PBEsol": 1.57, "RPBE": 1.83}, {"member": "O", "note": "The guest's element is taken as O₂ gas.", "r²SCAN": -0.83, "r²SCAN+rVV10": -0.83, "PBEsol": -0.63, "RPBE": -0.58}, {"member": "F", "note": "The guest's element is taken as F₂ gas.", "r²SCAN": -0.54, "r²SCAN+rVV10": -0.54, "PBEsol": -0.33, "RPBE": -0.34}, {"member": "P", "note": "The guest's element is taken as P₂ gas, which is not its standard state.", "r²SCAN": 2.07, "r²SCAN+rVV10": 1.93, "PBEsol": 1.64, "RPBE": 1.95}, {"member": "S", "note": "The guest's element is taken as S₂ gas, which is not its standard state.", "r²SCAN": 2.17, "r²SCAN+rVV10": 2.04, "PBEsol": 1.75, "RPBE": 2.08}, {"member": "Cl", "note": "The guest's element is taken as Cl₂ gas.", "r²SCAN": 3.29, "r²SCAN+rVV10": 3.14, "PBEsol": 2.72, "RPBE": 3.01}, {"member": "Ar", "note": "The guest's element is taken as Ar gas. Its own record lists a doubt.", "r²SCAN": 6.53, "r²SCAN+rVV10": 6.41, "PBEsol": 5.87, "RPBE": 6.22}, {"member": "Br", "note": "The guest's element is taken as Br₂ gas, which is not its standard state.", "r²SCAN": 4.34, "r²SCAN+rVV10": 4.17, "PBEsol": 3.62, "RPBE": 3.98}, {"member": "I", "note": "The guest's element is taken as I₂ gas, which is not its standard state. In the lowest interstitial at least one of the host's atoms has left its own site, which may take a high barrier. The values assume that such an atom stays near, though it may go off altogether and leave the guest with a vacancy. That vacancy isn't a plain one: with the guest a host atom takes another element's site. Its own record lists a doubt.", "r²SCAN": 5.59, "r²SCAN+rVV10": 5.37, "PBEsol": 4.82, "RPBE": 5.23}], "agreement": {"margin": 0.03, "all methods": {"on_each_member's_sign": {"agree": 13, "disagree": 0}, "on_each_pair's_order": {"agree": 74, "disagree": 3, "too_close_to_tell": 1}}, "r²SCAN+rVV10 against r²SCAN": {"on_each_member's_sign": {"agree": 13, "disagree": 0}, "on_each_pair's_order": {"agree": 77, "disagree": 0, "too_close_to_tell": 1}, "mean_difference": -0.0592, "mean_absolute_difference_as_percent_of_the_mean_size": 2.9, "mean_absolute_difference_in_changes_between_members_as_percent_of_their_mean_size": 4.9}, "PBEsol against r²SCAN": {"on_each_member's_sign": {"agree": 13, "disagree": 0}, "on_each_pair's_order": {"agree": 74, "disagree": 3, "too_close_to_tell": 1}, "mean_difference": -0.252, "mean_absolute_difference_as_percent_of_the_mean_size": 11.0, "mean_absolute_difference_in_changes_between_members_as_percent_of_their_mean_size": 17.7}, "RPBE against r²SCAN": {"on_each_member's_sign": {"agree": 13, "disagree": 0}, "on_each_pair's_order": {"agree": 77, "disagree": 0, "too_close_to_tell": 1}, "mean_difference": -0.146, "mean_absolute_difference_as_percent_of_the_mean_size": 8.2, "mean_absolute_difference_in_changes_between_members_as_percent_of_their_mean_size": 10.8}}}, {"quantity": "the static binding energy of an interstitial guest to the vacancy, positive where they attract, in eV", "methods_and_checks": ["Calculated in VASP, in an ideal crystal, at r²SCAN's structures, which began from learned potentials' searches. The other methods are single points. We found no sound measurement for this sort of guest and host, so these values are unchecked."], "members": [{"member": "H", "r²SCAN": 0.15, "r²SCAN+rVV10": 0.15, "PBEsol": 0.17, "RPBE": 0.14}, {"member": "He", "r²SCAN": 2.27, "r²SCAN+rVV10": 2.28, "PBEsol": 2.12, "RPBE": 2.11}, {"member": "B", "note": "The guest is hardly bound, or repelled, at the places tried near that vacancy, and one further off may bind it more.", "r²SCAN": 0.01, "r²SCAN+rVV10": 0.03, "PBEsol": 0.02, "RPBE": -0.04}, {"member": "C", "note": "The guest is hardly bound, or repelled, at the places tried near that vacancy, and one further off may bind it more.", "r²SCAN": -0.14, "r²SCAN+rVV10": -0.14, "PBEsol": -0.2, "RPBE": -0.17}, {"member": "N", "r²SCAN": 0.28, "r²SCAN+rVV10": 0.27, "PBEsol": 0.2, "RPBE": 0.23}, {"member": "O", "r²SCAN": 0.25, "r²SCAN+rVV10": 0.24, "PBEsol": 0.23, "RPBE": 0.26}, {"member": "F", "r²SCAN": 0.93, "r²SCAN+rVV10": 0.93, "PBEsol": 0.92, "RPBE": 0.9}, {"member": "P", "r²SCAN": 1.34, "r²SCAN+rVV10": 1.39, "PBEsol": 1.63, "RPBE": 1.38}, {"member": "S", "r²SCAN": 1.79, "r²SCAN+rVV10": 1.83, "PBEsol": 1.98, "RPBE": 1.71}, {"member": "Cl", "r²SCAN": 2.54, "r²SCAN+rVV10": 2.62, "PBEsol": 2.92, "RPBE": 2.57}, {"member": "Ar", "note": "Its own record lists a doubt.", "r²SCAN": 3.92, "r²SCAN+rVV10": 4.04, "PBEsol": 4.44, "RPBE": 3.72}, {"member": "Br", "r²SCAN": 2.38, "r²SCAN+rVV10": 2.48, "PBEsol": 2.95, "RPBE": 2.39}, {"member": "I", "note": "In the lowest interstitial at least one of the host's atoms has left its own site, which may take a high barrier. The values assume that such an atom stays near, though it may go off altogether and leave the guest with a vacancy. That vacancy isn't a plain one: with the guest a host atom takes another element's site. Its own record lists a doubt.", "r²SCAN": 2.44, "r²SCAN+rVV10": 2.54, "PBEsol": 2.84, "RPBE": 2.35}], "agreement": {"margin": 0.03, "all methods": {"on_each_member's_sign": {"agree": 12, "disagree": 0, "too_close_to_tell": 1}, "on_each_pair's_order": {"agree": 74, "disagree": 1, "too_close_to_tell": 3}}, "r²SCAN+rVV10 against r²SCAN": {"on_each_member's_sign": {"agree": 12, "disagree": 0, "too_close_to_tell": 1}, "on_each_pair's_order": {"agree": 77, "disagree": 0, "too_close_to_tell": 1}, "mean_difference": 0.0385, "mean_absolute_difference_as_percent_of_the_mean_size": 2.9, "mean_absolute_difference_in_changes_between_members_as_percent_of_their_mean_size": 3.7}, "PBEsol against r²SCAN": {"on_each_member's_sign": {"agree": 12, "disagree": 0, "too_close_to_tell": 1}, "on_each_pair's_order": {"agree": 74, "disagree": 1, "too_close_to_tell": 3}, "mean_difference": 0.158, "mean_absolute_difference_as_percent_of_the_mean_size": 14.6, "mean_absolute_difference_in_changes_between_members_as_percent_of_their_mean_size": 19.4}, "RPBE against r²SCAN": {"on_each_member's_sign": {"agree": 12, "disagree": 0, "too_close_to_tell": 1}, "on_each_pair's_order": {"agree": 76, "disagree": 1, "too_close_to_tell": 1}, "mean_difference": -0.0469, "mean_absolute_difference_as_percent_of_the_mean_size": 4.3, "mean_absolute_difference_in_changes_between_members_as_percent_of_their_mean_size": 5.5}}}]}